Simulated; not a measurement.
{"material": "amorphous Si₆₈Y₂₅Al₇ oxide", "family": "silicate, aluminate and oxynitride glasses", "design": {"Al": 7, "Mg": 0, "Sr": 0, "La": 0, "Y": 25, "Sc": 0, "Ta": 0, "Ti": 0, "nitrogen": 0}, "nominal_atomic_percent": {"Si": 23.94, "Y": 8.8, "Al": 2.46, "O": 64.79}, "method": "One small cell of this glass, which a learned potential quenched from the melt. r²SCAN in the DFT code relaxed the atoms without spin, in a cell whose volume the potential had set, and HSE06 was run on the result. A gap lies between a cell's highest filled and lowest empty levels at Γ, so tail and defect states count. The formation energy is from the elements' crystals and O₂ and N₂ molecules, with no correction. The quench is many orders of magnitude faster than any real melt's, and the glass has no hydrogen or pores, so a deposited film may be denser or lighter. This composition may crystallise or unmix when it is really melted.", "check_against_measurements": "None of these values has been checked against measurements.", "atoms_in_the_cell": {"Al": 2, "O": 53, "Si": 19, "Y": 8}, "shows_crystalline_order": false, "formation_energy_ev_per_atom": -3.148, "r2scan_gap_ev": 4.695, "hse06_gap_ev": 5.751, "relaxation": {"converged": true, "steps": 6, "energy_change_ev": -0.115, "largest_force_left_ev_per_angstrom": 0.037}, "structure_from_the_learned_potential": {"cubic_cell_side_angstrom": 10.558, "positions_angstrom": {"Al": [[9.411, 0.784, 1.808], [0.295, 1.646, 7.883]], "O": [[8.235, 3.705, 10.401], [8.303, 3.501, 4.913], [1.703, 4.534, 9.996], [0.001, 6.006, 8.838], [10.165, 8.776, 8.174], [8.69, 5.862, 3.839], [4.276, 3.248, 2.137], [6.794, 2.816, 1.836], [0.218, 3.427, 8.209], [7.73, 9.43, 7.763], [1.106, 9.033, 5.941], [4.927, 9.679, 1.18], [2.19, 8.269, 8.285], [6.432, 0.99, 7.417], [4.988, 9.927, 9.03], [10.072, 6.223, 6.095], [3.057, 4.596, 5.046], [2.375, 1.396, 1.331], [0.654, 1.816, 6.027], [0.779, 1.545, 9.802], [6.655, 9.924, 3.937], [4.406, 4.232, 9.608], [2.744, 7.063, 5.592], [0.603, 7.28, 3.945], [0.481, 4.672, 4.162], [3.771, 1.048, 3.625], [2.524, 5.297, 2.455], [7.013, 6.19, 8.379], [1.492, 7.274, 0.099], [7.073, 5.658, 5.928], [5.763, 5.278, 1.213], [0.035, 10.372, 0.948], [3.992, 7.781, 10.211], [8.165, 1.013, 0.532], [6.06, 3.775, 7.661], [10.042, 2.37, 2.126], [2.006, 2.856, 3.452], [8.62, 8.594, 5.121], [6.221, 4.598, 3.681], [4.658, 5.867, 6.883], [4.22, 1.867, 8.245], [10.009, 5.512, 0.842], [2.641, 9.159, 3.996], [9.145, 0.155, 3.386], [2.169, 5.209, 7.436], [6.125, 2.221, 9.89], [8.345, 0.597, 5.657], [2.287, 9.828, 10.406], [1.4, 0.183, 7.728], [9.133, 1.022, 8.131], [4.137, 10.46, 6.51], [6.717, 8.297, 10.338], [9.263, 7.645, 10.414]], "Si": [[1.769, 8.055, 4.782], [7.576, 4.865, 4.565], [7.913, 0.405, 7.214], [10.187, 6.066, 4.516], [1.025, 9.188, 7.584], [1.392, 0.519, 0.335], [4.932, 0.444, 7.792], [5.762, 4.006, 2.242], [3.17, 2.1, 2.574], [3.177, 5.668, 6.271], [2.07, 4.485, 3.742], [5.162, 3.06, 8.852], [10.532, 6.631, 10.382], [7.341, 2.449, 0.34], [6.153, 5.343, 7.271], [1.058, 4.763, 8.495], [2.475, 8.339, 9.868], [8.151, 9.973, 4.483], [5.247, 8.977, 10.339]], "Y": [[8.596, 7.484, 6.951], [7.513, 6.091, 10.525], [4.71, 9.695, 3.248], [10.419, 3.45, 0.262], [3.444, 5.429, 0.497], [8.704, 9.618, 9.743], [9.944, 2.375, 4.396], [2.375, 0.51, 5.534]]}}, "structure_relaxed_by_dft": {"cubic_cell_side_angstrom": 10.558, "positions_angstrom": {"Al": [[9.427, 0.775, 1.825], [0.3, 1.675, 7.872]], "O": [[8.22, 3.68, 10.436], [8.256, 3.482, 4.945], [1.664, 4.587, 10.004], [10.547, 6.034, 8.785], [10.202, 8.811, 8.179], [8.684, 5.843, 3.838], [4.266, 3.262, 2.12], [6.791, 2.795, 1.87], [0.202, 3.458, 8.203], [7.739, 9.431, 7.78], [1.134, 9.05, 5.944], [4.918, 9.668, 1.204], [2.22, 8.294, 8.273], [6.44, 0.986, 7.413], [5.019, 9.932, 9.051], [10.082, 6.191, 6.08], [3.037, 4.593, 5.039], [2.369, 1.406, 1.325], [0.651, 1.828, 6.023], [0.777, 1.585, 9.799], [6.716, 9.813, 3.925], [4.373, 4.21, 9.596], [2.75, 7.061, 5.579], [0.608, 7.285, 3.948], [0.465, 4.679, 4.132], [3.776, 1.072, 3.62], [2.52, 5.328, 2.465], [7.004, 6.173, 8.38], [1.436, 7.319, 0.073], [7.087, 5.647, 5.938], [5.763, 5.25, 1.212], [0.034, 10.379, 0.925], [3.958, 7.781, 10.234], [8.158, 0.99, 0.559], [6.067, 3.762, 7.689], [10.032, 2.367, 2.135], [2.002, 2.87, 3.421], [8.697, 8.557, 5.167], [6.214, 4.606, 3.685], [4.669, 5.828, 6.859], [4.22, 1.855, 8.257], [9.926, 5.562, 0.772], [2.662, 9.144, 3.985], [9.187, 0.128, 3.407], [2.186, 5.213, 7.44], [6.108, 2.21, 9.919], [8.357, 0.562, 5.658], [2.289, 9.862, 10.369], [1.427, 0.216, 7.718], [9.137, 1.016, 8.131], [4.157, 10.451, 6.518], [6.678, 8.26, 10.373], [9.216, 7.66, 10.311]], "Si": [[1.774, 8.063, 4.778], [7.572, 4.856, 4.574], [7.926, 0.395, 7.214], [10.184, 6.075, 4.506], [1.056, 9.217, 7.583], [1.383, 0.544, 0.314], [4.945, 0.443, 7.803], [5.765, 3.993, 2.25], [3.166, 2.108, 2.56], [3.179, 5.665, 6.257], [2.056, 4.491, 3.731], [5.159, 3.046, 8.869], [10.499, 6.666, 10.314], [7.329, 2.422, 0.372], [6.165, 5.319, 7.271], [1.052, 4.787, 8.487], [2.456, 8.355, 9.864], [8.203, 9.917, 4.501], [5.228, 8.972, 10.357]], "Y": [[8.661, 7.463, 7.013], [7.528, 6.074, 10.529], [4.746, 9.721, 3.279], [10.391, 3.47, 0.275], [3.445, 5.416, 0.488], [8.698, 9.664, 9.731], [9.891, 2.351, 4.415], [2.387, 0.514, 5.55]]}}, "run_times": ["a learned potential's quench at 7 K/ps in LAMMPS, 4 melts to a run, 4 runs (398 to 403 atoms): 3,030 to 3,310 s each on 4 vCPUs (AMD EPYC).", "a learned potential's quench of 6 small cells in LAMMPS (82 atoms): 284 s on 4 vCPUs (AMD EPYC).", "r²SCAN relaxation, 6 runs (77 to 82 atoms): 20 to 55 s each on 16 vCPUs (AMD EPYC, Intel Xeon).", "r²SCAN single point, 6 runs (77 to 82 atoms): 7 to 10 s each on 16 vCPUs (AMD EPYC, Intel Xeon).", "HSE06 single point, 6 runs (77 to 82 atoms): 11 to 27 s each on 16 vCPUs (AMD EPYC)."]}